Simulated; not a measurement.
{"formula": "MgNb2O4", "space_group": "Pbcm", "property": "phonon spectrum", "method": {"name": "harmonic phonons by finite displacements in r²SCAN", "program": "Our DFT code for the forces and phonopy 4.13 for the interpolation, with our own scripts for the force constants and sums", "known_error": "In our tests of r²SCAN, 11 of 136 crystals with a measured structure had an imaginary mode, and in 7 crystals whose lowest mode was at 20i to 73i cm⁻¹, VASP's lay within 9 cm⁻¹ of it."}, "notes": ["The force constants are from frozen waves at 8 distinct wavevectors, on a superlattice that is at least 9 Å across.", "The LO–TO splitting is from Born charges and ε∞ found by perturbation theory in our DFT code with r²SCAN.", "The zone's boundary is listed only where a wave doubles the cell.", "The dispersion's lines are in the reciprocal axes of the conventional cell, and run from Γ up to the wave that doubles the primitive cell. A point with * is interpolated, which is least sure for the lowest branches, and can make a real mode imaginary. At ζ = 0 the longitudinal modes have their shift for that direction. On a superlattice under 10 Å across, a low mode with * can be off by half or more, as one was in our test of HfVGe.", "A negative frequency is an imaginary one.", "Wavevectors q are in the reciprocal axes of the conventional cell.", "The remaining notes are on the crystal's structure and ground state.", "The crystal lies 37 meV per atom above another structure of this formula, one from our own calculations in space group Pnnm.", "The gap in r²SCAN is typically 20 to 30% too narrow, by our tests."], "caution": "Some of these results are doubtful; see the notes after them.", "values": {"has_imaginary_modes": true, "most_imaginary_frequency_cm-1": -18, "most_imaginary_at": "Γ", "highest_frequency_cm-1": 728, "optical_frequencies_at_gamma_cm-1": [-18, 44, 138, 138, 157, 198, 198, 212, 214, 221, 227, 230, 237, 248, 254, 256, 258, 261, 264, 282, 283, 287, 292, 323, 339, 342, 350, 356, 365, 366, 366, 378, 404, 409, 413, 418, 418, 424, 428, 428, 430, 431, 435, 445, 447, 448, 453, 455, 458, 460, 461, 466, 470, 472, 474, 479, 480, 482, 484, 484, 487, 489, 490, 494, 512, 518, 523, 524, 530, 534, 545, 549, 559, 564, 578, 587, 607, 642, 662, 670, 728], "frequencies_at_zone_boundary_cm-1": {"q = (0, 1/2, 0)": [-12, -12, 31, 31, 107, 107, 138, 138, 203, 203, 204, 204, 231, 231, 238, 238, 244, 244, 255, 255, 261, 261, 283, 283, 289, 289, 337, 337, 341, 341, 364, 364, 373, 373, 406, 406, 420, 420, 422, 422, 428, 428, 430, 430, 434, 434, 451, 451, 451, 451, 458, 458, 460, 460, 463, 463, 472, 472, 480, 480, 482, 482, 487, 487, 495, 495, 503, 503, 519, 519, 530, 530, 535, 535, 556, 556, 575, 575, 597, 597, 666, 666, 726, 726], "q = (0, 0, 1/2)": [82, 82, 143, 143, 156, 156, 156, 156, 184, 184, 199, 199, 219, 219, 231, 231, 236, 236, 238, 238, 263, 263, 269, 269, 316, 316, 319, 319, 342, 342, 346, 346, 354, 354, 364, 364, 421, 421, 428, 428, 439, 439, 441, 441, 442, 442, 446, 446, 448, 448, 457, 457, 457, 457, 463, 463, 471, 471, 474, 474, 493, 493, 498, 498, 500, 500, 502, 502, 511, 511, 511, 511, 533, 533, 561, 561, 567, 567, 589, 589, 639, 639, 668, 668], "q = (1/2, 0, 0)": [119, 126, 127, 148, 152, 165, 166, 168, 177, 183, 207, 211, 213, 225, 244, 246, 246, 248, 248, 248, 255, 256, 261, 262, 265, 270, 276, 279, 336, 344, 345, 361, 366, 374, 379, 389, 404, 411, 412, 413, 423, 424, 426, 433, 434, 439, 442, 446, 447, 451, 453, 460, 461, 465, 468, 470, 471, 477, 483, 483, 490, 494, 498, 498, 498, 511, 513, 515, 521, 521, 530, 541, 548, 549, 569, 571, 572, 580, 595, 610, 616, 641, 643, 660], "q = (0, 1/2, 1/2)": [123, 123, 123, 123, 153, 153, 153, 153, 187, 187, 187, 187, 225, 225, 225, 225, 238, 238, 238, 238, 265, 265, 265, 265, 318, 318, 318, 318, 346, 346, 346, 346, 360, 360, 360, 360, 425, 425, 425, 425, 439, 439, 439, 439, 447, 447, 447, 447, 451, 451, 451, 451, 460, 460, 460, 460, 473, 473, 473, 473, 492, 492, 492, 492, 503, 503, 503, 503, 511, 511, 511, 511, 548, 548, 548, 548, 576, 576, 576, 576, 656, 656, 656, 656], "q = (1/2, 1/2, 0)": [133, 133, 138, 138, 156, 156, 166, 166, 173, 173, 211, 211, 224, 224, 238, 238, 247, 247, 256, 256, 258, 258, 258, 258, 262, 262, 274, 274, 346, 346, 353, 353, 363, 363, 388, 388, 407, 407, 416, 416, 423, 423, 430, 430, 440, 440, 440, 440, 451, 451, 456, 456, 464, 464, 465, 465, 474, 474, 485, 485, 495, 495, 497, 497, 505, 505, 513, 513, 517, 517, 537, 537, 552, 552, 560, 560, 583, 583, 600, 600, 630, 630, 653, 653], "q = (1/2, 0, 1/2)": [153, 153, 155, 155, 179, 179, 182, 182, 185, 185, 201, 201, 218, 218, 220, 220, 226, 226, 227, 227, 264, 264, 267, 267, 308, 308, 308, 308, 318, 318, 320, 320, 352, 352, 362, 362, 413, 413, 422, 422, 430, 430, 431, 431, 444, 444, 444, 444, 453, 453, 455, 455, 470, 470, 476, 476, 479, 479, 482, 482, 491, 491, 499, 499, 503, 503, 505, 505, 506, 506, 523, 523, 558, 558, 567, 567, 592, 592, 597, 597, 619, 619, 629, 629], "q = (1/2, 1/2, 1/2)": [160, 160, 160, 160, 167, 167, 167, 167, 206, 206, 206, 206, 220, 220, 220, 220, 226, 226, 226, 226, 257, 257, 257, 257, 310, 310, 310, 310, 318, 318, 318, 318, 358, 358, 358, 358, 416, 416, 416, 416, 433, 433, 433, 433, 445, 445, 445, 445, 452, 452, 452, 452, 475, 475, 475, 475, 482, 482, 482, 482, 489, 489, 489, 489, 501, 501, 501, 501, 520, 520, 520, 520, 562, 562, 562, 562, 595, 595, 595, 595, 624, 624, 624, 624]}, "dispersion_cm-1": {"(ζ, 0, 0)": {"ζ = 0": [-18, 0, 0, 0, 44, 138, 138, 157, 198, 198, 212, 214, 226, 227, 230, 237, 248, 254, 256, 258, 261, 264, 282, 283, 287, 292, 323, 339, 342, 350, 356, 365, 366, 367, 378, 403, 409, 413, 418, 418, 424, 427, 428, 430, 431, 435, 445, 447, 448, 453, 458, 459, 461, 466, 470, 472, 473, 479, 480, 482, 483, 484, 487, 489, 490, 494, 503, 512, 518, 525, 529, 530, 545, 549, 552, 559, 564, 578, 587, 607, 642, 662, 670, 728], "ζ = 1/4*": [46, 85, 86, 138, 141, 144, 147, 149, 197, 204, 211, 211, 214, 226, 227, 228, 231, 242, 244, 255, 262, 264, 265, 265, 271, 280, 330, 336, 339, 349, 350, 354, 355, 372, 380, 381, 404, 411, 417, 419, 425, 427, 429, 431, 431, 441, 444, 446, 453, 455, 459, 459, 462, 464, 466, 467, 473, 477, 483, 486, 487, 493, 494, 495, 502, 503, 509, 515, 517, 523, 525, 534, 542, 547, 560, 567, 578, 586, 600, 605, 615, 624, 652, 694], "ζ = 1/2": [119, 126, 127, 148, 152, 165, 166, 168, 177, 183, 207, 211, 213, 225, 244, 246, 246, 248, 248, 248, 255, 256, 261, 262, 265, 270, 276, 279, 336, 344, 345, 361, 366, 374, 379, 389, 404, 411, 412, 413, 423, 424, 426, 433, 434, 439, 442, 446, 447, 451, 453, 460, 461, 465, 468, 470, 471, 477, 483, 483, 490, 494, 498, 498, 498, 511, 513, 515, 521, 521, 530, 541, 548, 549, 569, 571, 572, 580, 595, 610, 616, 641, 643, 660]}, "(0, ζ, 0)": {"ζ = 0": [-18, 0, 0, 0, 44, 138, 138, 157, 198, 198, 212, 214, 221, 227, 230, 237, 248, 254, 256, 259, 261, 264, 282, 283, 287, 292, 323, 339, 342, 350, 361, 365, 367, 378, 403, 409, 413, 418, 418, 424, 427, 427, 430, 431, 435, 439, 445, 447, 448, 454, 455, 458, 459, 461, 466, 470, 472, 474, 479, 480, 482, 484, 484, 489, 490, 494, 507, 512, 518, 523, 525, 530, 534, 545, 549, 559, 564, 578, 587, 607, 662, 670, 725, 728], "ζ = 1/4*": [-16, -7, 17, 41, 56, 137, 138, 143, 199, 199, 209, 213, 219, 231, 236, 237, 247, 249, 254, 259, 261, 262, 282, 283, 288, 291, 327, 340, 342, 346, 362, 364, 369, 377, 404, 408, 418, 419, 419, 424, 425, 426, 430, 433, 434, 438, 447, 449, 449, 454, 455, 459, 459, 461, 465, 468, 472, 474, 479, 480, 480, 485, 487, 489, 490, 495, 504, 509, 518, 521, 526, 531, 532, 545, 548, 562, 563, 584, 585, 605, 663, 669, 725, 728], "ζ = 1/2": [-12, -12, 31, 31, 107, 107, 138, 138, 203, 203, 204, 204, 231, 231, 238, 238, 244, 244, 255, 255, 261, 261, 283, 283, 289, 289, 337, 337, 341, 341, 364, 364, 373, 373, 406, 406, 420, 420, 422, 422, 428, 428, 430, 430, 434, 434, 451, 451, 451, 451, 458, 458, 460, 460, 463, 463, 472, 472, 480, 480, 482, 482, 487, 487, 495, 495, 503, 503, 519, 519, 530, 530, 535, 535, 556, 556, 575, 575, 597, 597, 666, 666, 726, 726]}, "(0, 0, ζ)": {"ζ = 0": [-18, 0, 0, 0, 44, 138, 155, 157, 198, 198, 212, 214, 221, 227, 231, 237, 248, 254, 256, 258, 261, 264, 282, 283, 287, 292, 323, 339, 342, 350, 356, 365, 366, 367, 378, 403, 409, 413, 418, 424, 424, 427, 428, 430, 431, 435, 445, 447, 448, 453, 455, 458, 461, 465, 470, 472, 474, 479, 480, 482, 484, 484, 487, 489, 490, 494, 512, 518, 523, 524, 525, 530, 534, 545, 549, 559, 564, 578, 587, 607, 642, 662, 670, 728], "ζ = 1/4*": [21, 76, 88, 121, 125, 142, 149, 167, 180, 180, 196, 208, 210, 222, 227, 232, 238, 241, 255, 260, 265, 269, 276, 276, 304, 309, 329, 331, 331, 348, 351, 354, 358, 361, 371, 374, 417, 418, 422, 424, 425, 428, 435, 437, 440, 442, 445, 447, 450, 453, 455, 457, 459, 464, 465, 467, 476, 478, 479, 481, 488, 489, 491, 494, 494, 496, 511, 511, 512, 517, 524, 524, 530, 544, 548, 554, 561, 580, 609, 620, 621, 628, 654, 702], "ζ = 1/2": [82, 82, 143, 143, 156, 156, 156, 156, 184, 184, 199, 199, 219, 219, 231, 231, 236, 236, 238, 238, 263, 263, 269, 269, 316, 316, 319, 319, 342, 342, 346, 346, 354, 354, 364, 364, 421, 421, 428, 428, 439, 439, 441, 441, 442, 442, 446, 446, 448, 448, 457, 457, 457, 457, 463, 463, 471, 471, 474, 474, 493, 493, 498, 498, 500, 500, 502, 502, 511, 511, 511, 511, 533, 533, 561, 561, 567, 567, 589, 589, 639, 639, 668, 668]}}, "density_of_states": {"bin_width_cm-1": 40, "percent_of_modes": [0, 1, 2, 5, 5, 8, 9, 3, 7, 4, 11, 16, 15, 5, 6, 3, 2, 0, 0], "percent_imaginary": "<0.1"}, "mean_frequency_cm-1": null, "zero_point_energy_meV_per_atom": null, "vibrational_entropy_J_per_K_mol_atoms": null, "isochoric_heat_capacity_J_per_K_mol_atoms": null}, "structure": {"cell": {"a": 4.997, "b": 11.007, "c": 5.773}, "sites": [["Mg", "4d", 0.1876, 0.0034, 0.25], ["Nb", "4c", 0.344, 0.25, 0], ["Nb", "4d", 0.1603, 0.7443, 0.25], ["O", "4d", 0.477, 0.866, 0.25], ["O", "4d", 0.4948, 0.1298, 0.25], ["O", "8e", 0.0082, 0.1267, 0.5032]], "relaxed_in": "r²SCAN", "starting_structure": "a guess, made by putting other elements into another crystal's structure, and relaxing or resizing it with learned potentials"}, "ground_state": {"method": "r²SCAN", "program": "our DFT code", "energy_above_hull_meV_per_atom": 37, "magnetic_order": "none"}, "notes_on_the_results": {"notes": ["There are imaginary modes at 2 of the 8 wavevectors that were calculated. The lowest calculated mode is 18i cm⁻¹ at Γ. It has 74% of its kinetic energy on Nb and 25% on O, and moves the atoms mostly along c. So the crystal would probably distort at 0 K, unless zero-point motion prevents it. Heat can make such a structure stable, which harmonic phonons can't show.", "The optical frequencies at Γ are without the shift of the longitudinal modes, which takes none above the highest.", "The sums over the modes don't count as values, since they need every mode to be real. With every imaginary mode taken as a real one of the same size, the sums over the zone give a mean frequency of 390 cm⁻¹, a zero-point energy of 72.6 meV per atom, and at 298 K an entropy of 15.2 and a heat capacity of 18.4 J/(K·mol of atoms)."]}, "run_times": {"this_property": ["Our DFT code, r²SCAN single point (28 atoms, 96 k-points): 31 s on 4 vCPUs (AMD EPYC).", "Our DFT code, r²SCAN single point, 109 runs: from 25 s (28 atoms, 96 k-points) to 96 s (56 atoms, 48 k-points) on 16 vCPUs (AMD EPYC), summing to 1.7 h.", "Our DFT code, r²SCAN DFPT permittivity and Born charges with their ground state (28 atoms, 48 k-points, further k-points of its own for the field's response): 40 s on 16 vCPUs (AMD EPYC).", "phonopy, phonon spectrum and thermal properties from given force constants (28 atoms): 16 s on 4 vCPUs (Intel Xeon).", "phonopy, phonon density of states from given force constants (28 atoms): 3 s on 4 vCPUs (Intel Xeon).", "phonopy, phonon dispersion from given force constants (28 atoms): 2 s on 4 vCPUs (Intel Xeon).", "Together these used 28 vCPU-hours."]}}